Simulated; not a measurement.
{"series": "Selective deposition: HfI₄ [hafnium tetraiodide] on a layer of each inhibitor on bare Cu(111)", "what_changes": "the inhibitor", "about": "These values are gathered from the members' own records, and the series may have further members that aren't given here. A pair of members is compared in the methods that have both. The methods disagree on it if two put it in opposite orders, each by more than any stated margin, and it's otherwise too close to tell if one is within that margin. Signs are counted likewise. A percentage is null where the mean size is within the margin. Agreement between methods doesn't show that they're right.", "quantities": [{"quantity": "the whole precursor's adsorption energy on the full layer, in eV", "methods_and_checks": ["Plane-wave PAW DFT on slabs in the DFT code. Learned potentials proposed the structures, r²SCAN+rVV10 converged them, and any other method is a single point on those. Energies have no zero-point terms. Each member has the fastest of its searched reactions, by transition-state theory at 250 °C and 10 Pa, so the sort can change along the series. A product can fall back until its by-product leaves, or until a further step uses it up, which is assumed to take a second. An H atom that splits off an arriving molecule on a metal is assumed not to return. The layer is one packing in a small periodic cell, on an ideal slab, and a missing molecule repeats in every cell. A real layer has a range of gaps, and boundaries and dirt, and can spread aside to make room. A co-reactant can also change it, as by hydrolysing a silane's remaining ligands. So these numbers don't say whether a real film grows. No barrier in a layer has been checked against a measurement. Forty cases on layers were searched again, from another seed and with twice the effort. In r²SCAN+rVV10, 76 bound states moved by 0.06 eV on average (5% of the binding), and three were lower by 0.2 to 0.9 eV. 126 reactions' tops moved by 0.15 eV (13% of their mean distance from the gas's level): 12 were lower by 0.2 to 1.3 eV, and 14 higher by 0.2 to 1.0. So the fastest rate at 250 °C moved over a hundredfold on 17 of 75 faces. Both searches share their potentials and their rules for sites, and can miss the same path. These are calculated steps on ideal slabs, and no forecast of whether or where a film grows, even where the methods agree. A rule that we built on such steps called 22 of 50 published cases of selective deposition rightly (44%), where always saying “no selectivity” gets 25."], "members": [{"member": "AcOH [acetic acid]", "r²SCAN+rVV10": -0.45, "rev-vdW-DF2": -0.38, "optB88-vdW": -0.58}, {"member": "BuSH [butanethiol]", "r²SCAN+rVV10": -0.39, "rev-vdW-DF2": -0.38, "optB88-vdW": -0.58}, {"member": "EtOH [ethanol]", "r²SCAN+rVV10": -0.46, "rev-vdW-DF2": -0.42, "optB88-vdW": -0.62}, {"member": "Hacac [acetylacetone (enol)]", "note": "It binds more strongly beyond a barrier to its entry.", "r²SCAN+rVV10": -0.51, "rev-vdW-DF2": -0.43, "optB88-vdW": -0.64}, {"member": "aniline", "r²SCAN+rVV10": -0.41, "rev-vdW-DF2": -0.4, "optB88-vdW": -0.58}, {"member": "hexyne [3-hexyne]", "r²SCAN+rVV10": -1.37, "rev-vdW-DF2": -1.05, "optB88-vdW": -1.3}, {"member": "pyridine", "r²SCAN+rVV10": -0.61, "rev-vdW-DF2": -0.57, "optB88-vdW": -0.77}]}, {"quantity": "the energy of the fastest reaction's top on the full layer, from the reactants, in eV"}, {"quantity": "the whole precursor's adsorption energy on the layer with one molecule missing, in eV", "methods_and_checks": ["Plane-wave PAW DFT on slabs in the DFT code. Learned potentials proposed the structures, r²SCAN+rVV10 converged them, and any other method is a single point on those. Energies have no zero-point terms. Each member has the fastest of its searched reactions, by transition-state theory at 250 °C and 10 Pa, so the sort can change along the series. A product can fall back until its by-product leaves, or until a further step uses it up, which is assumed to take a second. An H atom that splits off an arriving molecule on a metal is assumed not to return. The layer is one packing in a small periodic cell, on an ideal slab, and a missing molecule repeats in every cell. A real layer has a range of gaps, and boundaries and dirt, and can spread aside to make room. A co-reactant can also change it, as by hydrolysing a silane's remaining ligands. So these numbers don't say whether a real film grows. No barrier in a layer has been checked against a measurement. Forty cases on layers were searched again, from another seed and with twice the effort. In r²SCAN+rVV10, 76 bound states moved by 0.06 eV on average (5% of the binding), and three were lower by 0.2 to 0.9 eV. 126 reactions' tops moved by 0.15 eV (13% of their mean distance from the gas's level): 12 were lower by 0.2 to 1.3 eV, and 14 higher by 0.2 to 1.0. So the fastest rate at 250 °C moved over a hundredfold on 17 of 75 faces. Both searches share their potentials and their rules for sites, and can miss the same path. These are calculated steps on ideal slabs, and no forecast of whether or where a film grows, even where the methods agree. A rule that we built on such steps called 22 of 50 published cases of selective deposition rightly (44%), where always saying “no selectivity” gets 25."], "members": [{"member": "AcOH [acetic acid]", "r²SCAN+rVV10": -0.73, "rev-vdW-DF2": -0.58, "optB88-vdW": -0.84}, {"member": "BuSH [butanethiol]", "r²SCAN+rVV10": -0.66, "rev-vdW-DF2": -0.56, "optB88-vdW": -0.83}, {"member": "EtOH [ethanol]", "r²SCAN+rVV10": -3.66, "rev-vdW-DF2": -3.12, "optB88-vdW": -3.22}, {"member": "Hacac [acetylacetone (enol)]", "r²SCAN+rVV10": -3.62, "rev-vdW-DF2": -3.08, "optB88-vdW": -3.15}, {"member": "aniline", "r²SCAN+rVV10": -0.43, "rev-vdW-DF2": -0.4, "optB88-vdW": -0.61}, {"member": "hexyne [3-hexyne]", "r²SCAN+rVV10": -2.72, "rev-vdW-DF2": -2.18, "optB88-vdW": -2.21}, {"member": "pyridine", "r²SCAN+rVV10": -1.67, "rev-vdW-DF2": -1.13, "optB88-vdW": -1.22}]}, {"quantity": "the energy of the fastest reaction's top on the layer with one molecule missing, from the reactants, in eV"}]}